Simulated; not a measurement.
{"series": "Adsorption of CoCp2 on the hydroxylated (100) faces of Si and Ge", "what_changes": "the share of Ge", "about": "These values are gathered from the members' own records, and the series may have further members that aren't given here. A pair of members is compared in the methods that have both. The methods disagree on it if two put it in opposite orders, each by more than any stated margin, and it's otherwise too close to tell if one is within that margin. Signs are counted likewise. A percentage is null where the mean size is within the margin. Agreement between methods doesn't show that they're right.", "quantities": [{"quantity": "adsorption energy, in eV", "methods_and_checks": ["Plane-wave PAW DFT, with one adsorbate in a periodic slab's cell. A learned potential proposed the poses, r²SCAN+rVV10 relaxed the best, and the other functionals took its lowest structure, which they relaxed again on metals and left as it was elsewhere, so another form may be lower in them. Each value is for the lowest structure found in which the adsorbate stays whole, counted from the clean slab and the free adsorbate, and is negative for binding. A member that reacted in every start, or in effect in its lowest structure, is missing. Reactions weren't searched for and no barrier was calculated, so a member with no remark on a lower product may be only metastable too. Members can also differ in their cell, as each one's coverage shows, and unlike surfaces in their slab's thickness and in how fully they're ended."], "members": [{"member": "Si(100)-(2×1), with one OH and one H on each dimer, and every OH on the same side of the row", "note": "0.8 per nm²; no bond to the surface; counted from a metastable form of the clean slab; its class is unchecked against measurements; its own record has a doubt", "r²SCAN+rVV10": -0.64, "rev-vdW-DF2": -0.6, "RPBE-D3": -0.59, "HSE06-D3": -0.64}, {"member": "Si₀.₅Ge₀.₅(100), with OH on each dimer's Si and H on its Ge, on alternate sides of the row", "note": "0.8 per nm²; no bond to the surface; its class is unchecked against measurements", "r²SCAN+rVV10": -0.78, "rev-vdW-DF2": -0.69, "RPBE-D3": -0.71, "HSE06-D3": -0.79, "ωB97M-V": -0.81}, {"member": "Ge(100)-(2×1), with one OH and one H on each dimer, and every OH on the same side of the row", "note": "0.8 per nm²; no bond to the surface; its class is unchecked against measurements; its own record has a doubt", "r²SCAN+rVV10": -0.67, "rev-vdW-DF2": -0.7, "RPBE-D3": -0.67, "HSE06-D3": -0.62}], "agreement": {"margin": 0.05, "all methods": {"on_each_member's_sign": {"agree": 3, "disagree": 0}, "on_each_pair's_order": {"agree": 1, "disagree": 0, "too_close_to_tell": 2}}, "rev-vdW-DF2 against r²SCAN+rVV10": {"on_each_member's_sign": {"agree": 3, "disagree": 0}, "on_each_pair's_order": {"agree": 1, "disagree": 0, "too_close_to_tell": 2}, "mean_difference": 0.0333, "mean_absolute_difference_as_percent_of_the_mean_size": 7.7, "mean_absolute_difference_in_changes_between_members_as_percent_of_their_mean_size": 85.7}, "RPBE-D3 against r²SCAN+rVV10": {"on_each_member's_sign": {"agree": 3, "disagree": 0}, "on_each_pair's_order": {"agree": 1, "disagree": 0, "too_close_to_tell": 2}, "mean_difference": 0.04, "mean_absolute_difference_as_percent_of_the_mean_size": 5.7, "mean_absolute_difference_in_changes_between_members_as_percent_of_their_mean_size": 50.0}, "HSE06-D3 against r²SCAN+rVV10": {"on_each_member's_sign": {"agree": 3, "disagree": 0}, "on_each_pair's_order": {"agree": 2, "disagree": 0, "too_close_to_tell": 1}, "mean_difference": 0.0133, "mean_absolute_difference_as_percent_of_the_mean_size": 2.9, "mean_absolute_difference_in_changes_between_members_as_percent_of_their_mean_size": 42.9}}}]}